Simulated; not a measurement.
{"series": "Paramagnetic defects on a site of N in wurtzite GaN, at the charge 0", "what_changes": "what is there (a small v is a vacancy)", "about": "These values are gathered from the members' own records, and the series may have further members that aren't given here. A pair of members is compared in the methods that have both. The methods disagree on it if two put it in opposite orders, each by more than any stated margin, and it's otherwise too close to tell if one is within that margin. Signs are counted likewise. A percentage is null where the mean size is within the margin. Agreement between methods doesn't show that they're right.", "quantities": [{"quantity": "the principal hyperfine coupling of ⁶⁹Ga, for the shell and along the axis where it's largest in HSE06, in MHz", "methods_and_checks": ["These are calculated by DFT in VASP, in HSE06, a dielectric-dependent PBE0, r²SCAN and PBEsol, all at HSE06's static structure, with no spin–orbit coupling. Even in the hybrids, a small isotropic part can be off by tens of per cent or more for that reason, as each record's tests on radicals show. Each cell has one k-point. For the same spin density a coupling goes as 1/S. Against measured couplings, HSE06's median error in size was 7% for nuclei other than transition-metal guests' own, which passed our check, and 39% for those, which missed it: d³ and d⁵ ions were too small, and the d⁷ and d⁸ ions of Co, Ni and Cu too large."], "members": [{"member": "Ga_N, S = 1", "HSE06": 329.0, "DD-PBE0": 320.0, "r²SCAN": 310.0, "PBEsol": 300.0}, {"member": "Ge_N, S = 1/2", "note": "averaged over more symmetry than its spin has in this cell", "HSE06": 347.0, "DD-PBE0": 332.0, "r²SCAN": 297.0, "PBEsol": 308.0}, {"member": "Si_N, S = 1/2", "note": "averaged over more symmetry than its spin has in this cell", "HSE06": 342.0, "DD-PBE0": 323.0, "r²SCAN": 284.0, "PBEsol": 303.0}, {"member": "v_N, S = 1/2", "note": "In PBEsol this coupling differs between the one k-point and a mesh by 15% of the larger.", "HSE06": 831.0, "DD-PBE0": 816.0, "r²SCAN": 841.0, "PBEsol": 714.0}], "agreement": {"margin": 1.0, "all methods": {"on_each_member's_sign": {"agree": 4, "disagree": 0}, "on_each_pair's_order": {"agree": 4, "disagree": 2}}, "DD-PBE0 against HSE06": {"on_each_member's_sign": {"agree": 4, "disagree": 0}, "on_each_pair's_order": {"agree": 6, "disagree": 0}, "mean_difference": -14.5, "mean_absolute_difference_as_percent_of_the_mean_size": 3.1, "mean_absolute_difference_in_changes_between_members_as_percent_of_their_mean_size": 2.0}, "r²SCAN against HSE06": {"on_each_member's_sign": {"agree": 4, "disagree": 0}, "on_each_pair's_order": {"agree": 4, "disagree": 2}, "mean_difference": -29.2, "mean_absolute_difference_as_percent_of_the_mean_size": 7.4, "mean_absolute_difference_in_changes_between_members_as_percent_of_their_mean_size": 15.6}, "PBEsol against HSE06": {"on_each_member's_sign": {"agree": 4, "disagree": 0}, "on_each_pair's_order": {"agree": 6, "disagree": 0}, "mean_difference": -56.0, "mean_absolute_difference_as_percent_of_the_mean_size": 12.1, "mean_absolute_difference_in_changes_between_members_as_percent_of_their_mean_size": 17.5}}}, {"quantity": "the principal hyperfine coupling of ¹⁴N, for the shell and along the axis where it's largest in HSE06, in MHz", "methods_and_checks": ["These are calculated by DFT in VASP, in HSE06, a dielectric-dependent PBE0, r²SCAN and PBEsol, all at HSE06's static structure, with no spin–orbit coupling. Even in the hybrids, a small isotropic part can be off by tens of per cent or more for that reason, as each record's tests on radicals show. Each cell has one k-point. For the same spin density a coupling goes as 1/S. Against measured couplings, HSE06's median error in size was 7% for nuclei other than transition-metal guests' own, which passed our check, and 39% for those, which missed it: d³ and d⁵ ions were too small, and the d⁷ and d⁸ ions of Co, Ni and Cu too large."], "members": [{"member": "Ga_N, S = 1", "HSE06": 14.0, "DD-PBE0": 13.9, "r²SCAN": 15.2, "PBEsol": 13.5}, {"member": "Ge_N, S = 1/2", "note": "averaged over more symmetry than its spin has in this cell", "HSE06": 18.6, "DD-PBE0": 18.1, "r²SCAN": 20.3, "PBEsol": 16.3}, {"member": "Si_N, S = 1/2", "note": "averaged over more symmetry than its spin has in this cell", "HSE06": 18.1, "DD-PBE0": 17.6, "r²SCAN": 19.7, "PBEsol": 15.8}, {"member": "v_N, S = 1/2", "HSE06": 36.9, "DD-PBE0": 36.5, "r²SCAN": 38.0, "PBEsol": 33.7}], "agreement": {"margin": 1.0, "all methods": {"on_each_member's_sign": {"agree": 4, "disagree": 0}, "on_each_pair's_order": {"agree": 5, "disagree": 0, "too_close_to_tell": 1}}, "DD-PBE0 against HSE06": {"on_each_member's_sign": {"agree": 4, "disagree": 0}, "on_each_pair's_order": {"agree": 5, "disagree": 0, "too_close_to_tell": 1}, "mean_difference": -0.375, "mean_absolute_difference_as_percent_of_the_mean_size": 1.7, "mean_absolute_difference_in_changes_between_members_as_percent_of_their_mean_size": 1.9}, "r²SCAN against HSE06": {"on_each_member's_sign": {"agree": 4, "disagree": 0}, "on_each_pair's_order": {"agree": 5, "disagree": 0, "too_close_to_tell": 1}, "mean_difference": 1.4, "mean_absolute_difference_as_percent_of_the_mean_size": 6.4, "mean_absolute_difference_in_changes_between_members_as_percent_of_their_mean_size": 3.2}, "PBEsol against HSE06": {"on_each_member's_sign": {"agree": 4, "disagree": 0}, "on_each_pair's_order": {"agree": 5, "disagree": 0, "too_close_to_tell": 1}, "mean_difference": -2.07, "mean_absolute_difference_as_percent_of_the_mean_size": 9.5, "mean_absolute_difference_in_changes_between_members_as_percent_of_their_mean_size": 11.7}}}]}